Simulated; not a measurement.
{"material": "P4₂/mnm MoO₂(100) on Fdd2 PtF₄(100)", "family": "metals on semiconductors and insulators", "design": {"substrate": "PtF4", "film": "MoO2 P4_2/mnm", "fit": 1}, "method": "One abrupt interface between two stoichiometric slabs in vacuum, at 0 K, with the film strained to the substrate. Indices are on the axes of each space group's standard setting. Each crystal was relaxed beforehand in r²SCAN+rVV10 in VASP. The learned potential PET-MAD ranked its faces and endings, and with D3 chose the arrangement, and but for magnetic metals and some other magnets set the film's thinning and inner displacements and each slab's far face, which DFT holds as they are. r²SCAN+rVV10 in our DFT code (PAW, 480 eV, dipole correction) relaxed up to 6 Å on each side of the interface, and the same atoms of each slab alone, for up to three pairs of endings. The values are those of the pair with the highest work of separation less the cost of its two cuts, which is the potential's less what the bare slabs gain in DFT. Band edges are those of the unstrained bulk crystals in HSE06, plus any spin–orbit shift from r²SCAN in VASP, lined up by the atoms' potentials in each slab's middle, and followed to the interface along any field there.", "check_against_measurements": {"summary": "The barriers were compared with published measurements on 249 pairs, whatever face was measured and with a pair's two barriers related by its measured gap, and were 0.45 eV off for electrons and 0.53 for holes (root mean square), with the largest misses on wide gaps. Their differences between two substrates under one metal beat predicting none, though for electrons only narrowly without the gaps of over 5 eV, but those between two metals on one substrate didn't: they were 0.44 eV off against 0.38, though 70% of those measured at 0.2 eV or more had the right sign. The works were compared with those of 62 pairs, mostly from liquid drops on ceramics or glass and then raised by 28% (the median by which the solid metals' calculated surface energies exceed their liquids' measured surface tensions), and were 0.76 J/m² too high on average, most of all on nitrides, SiC and diamond, and their differences were worse than predicting none (1.04 against 0.54 J/m²). The dipole is unchecked. Where two metals' barriers were calculated to differ by 0.65 eV or more, the measured difference was typically a third of that, so a ranking of metals is the calculation's, and may not hold in real contacts. The 25 electron barriers that were calculated at 0.6 eV or less, with 1.5 eV or more for holes, were 0.5 eV too low on average. About a fifth of the library was added after this comparison: most of its magnets, ordered alloys and semimetals, every crystal of over 24 atoms, and those with Pr, Nd or a noble gas. Eleven electron barriers with those metals, seven of them Cr's, were then 0.77 eV off, or 0.43 without Cr on BN, which was 2.2 eV too low. Three more were stopped unfinished.", "properties": {"electron barrier": {"bar": "missed, with an error in a change of substrate of 0.63 eV, against a bar of 0.40 and 1.31 for predicting no change", "least_change_taken_as_resolved": "0.65 eV"}, "hole barrier": {"bar": "missed, with an error in a change of substrate of 0.80 eV, against a bar of 0.40 and 1.71 for predicting no change", "least_change_taken_as_resolved": "0.8 eV"}}, "failed": {"a barrier's change between two metals on one substrate": "an error of 0.44 eV, against a bar of 0.40 and 0.38 for predicting no change", "work of separation": "an error in a change of 1.04 J/m², against a bar of 0.45 and 0.54 for predicting no change"}}, "known_limit": "Against measurements of liquid metals on crystals with a gap, this method's works of separation did worse than predicting no change. They are those of ideal, clean faces, and can be many times the measured ones, above all on diamond, SiC and nitrides.", "warnings": ["MoO₂ is taken to have no magnetic order, and so has no spin here, whether or not r²SCAN would give it a moment.", "Nothing tests how far the two crystals would react in time, or whether this interface could be grown. Other faces, endings or oxygen contents can give very different values."], "caution": "Some of these results are doubtful; see the notes after them.", "substrate": {"formula": "PtF4", "space_group": "Fdd2", "lattice_lengths_A": [9.236, 9.595, 5.534], "face": "(100)", "cells_in_the_ending": 1, "outer_planes_before_relaxing": "F₂, Pt at 1.2 Å, F₄ at 2.3 Å (the cut goes through a plane of F₄, and leaves it partly filled, with F₂)", "on_the_relaxed_bare_face": "each element's outermost atom lies at a depth of 0.0 Å for F and 1.4 Å for Pt", "hse06_gap_eV": 3.3, "r2scan_rvv10_gap_without_spin_orbit_coupling_eV": 1.82, "spin_orbit_coupling_included": true, "bare_ionisation_energy_eV": 11.73, "bare_electron_affinity_eV": 8.43}, "film": {"formula": "MoO2", "space_group": "P4_2/mnm", "lattice_lengths_A": [4.912, 4.912, 2.706], "face": "(100)", "cells_in_the_ending": 1, "outer_planes_before_relaxing": "O, Mo at 1.1 Å, O at 2.1 Å, O at 2.5 Å", "on_the_relaxed_bare_face": "each element's outermost atom lies at a depth of 0.0 Å for O and 1.3 Å for Mo", "note": "The lattice lengths are the unstrained crystal's, and the bare levels the strained film's.", "bare_work_function_eV": 6.17}, "fit": "2 cells of MoO₂(100) on 1 of PtF₄(100), with [01-1] along [001], in 26.5 Å² and 70 atoms; the film is strained by +2.3% and −2.3% in the plane and +0.0% along its normal", "values": {"electron_barrier_eV": 1.22, "hole_barrier_eV": 2.08, "work_of_separation_J_per_m2": 2.55, "shortest_distance_across_A": 1.99, "interface_dipole_eV": -3.49}, "standard_errors": {}, "definitions": {"electron_barrier_eV": "The substrate's conduction edge less the Fermi level.", "hole_barrier_eV": "The Fermi level less the substrate's valence edge.", "work_of_separation_J_per_m2": "The energy to part the interface into two relaxed slabs, with the film still strained.", "shortest_distance_across_A": "The shortest distance between an atom of the substrate and one of the film.", "interface_dipole_eV": "How far joining raises the film's levels against the substrate's, from where a common vacuum level puts them."}, "search": ["the learned potential PET-MAD, with D3's dispersion, relaxed 48 placings, and has a work of separation of 2.33 J/m² for this one", "PtF₄ ends, before relaxing and in one cell of its face, in F₂, Pt at 1.2 Å, F₄ at 2.3 Å (the cut goes through a plane of F₄, and leaves it partly filled, with F₂)", "MoO₂ ends, before relaxing and in one cell of its face, in O, Mo at 1.1 Å, O at 2.1 Å, O at 2.5 Å"], "other_endings": [], "bonding": "shortest distance across 1.99 Å (Mo–F, the film's atom first); contacts within 1.17 times their covalent radii and 0.7 Å of both atoms' shortest: Mo–F 7.5 per nm² at 1.99–2.07 Å, O–Pt 3.8 per nm² at 2.01 Å", "structure": {"cell_A": [[5.534, 0.0, 0.0], [2.767, 4.798, 0.0], [0.0, 0.0, 44.8]], "symbols": "F F Pt F F F F Pt F F F F Pt F F F F Pt F F F F Pt F F F F Pt F F F F Pt F F F F Pt F F O Mo O O Mo O O Mo O O Mo O O Mo O O Mo O O Mo O O Mo O O Mo O O Mo O", "substrate_atoms": 40, "positions_from_the_learned_potential_A": [[3.14, 0.11, 6.91], [1.68, 2.53, 7.19], [6.71, 3.96, 8.29], [5.57, 0.1, 7.99], [3.32, 0.69, 9.45], [2.09, 2.95, 9.75], [4.89, 3.02, 8.67], [3.94, 2.36, 10.31], [5.55, 1.65, 10.98], [2.77, 1.69, 11.83], [4.18, 4.07, 11.38], [6.86, 4.08, 11.75], [2.74, 0.0, 12.84], [4.01, 0.8, 13.97], [1.26, 0.81, 13.98], [5.41, 3.21, 14.0], [2.63, 3.2, 14.01], [6.89, 2.4, 15.14], [2.63, 1.6, 16.28], [5.41, 1.59, 16.28], [6.8, 3.98, 16.31], [4.01, 4.0, 16.31], [5.5, 0.0, 17.45], [1.25, 0.8, 18.59], [4.03, 0.81, 18.59], [2.65, 3.21, 18.62], [5.4, 3.2, 18.62], [4.12, 2.4, 19.76], [5.39, 1.61, 20.9], [2.66, 1.55, 20.92], [4.08, 3.99, 20.93], [6.81, 3.97, 20.95], [5.55, 4.78, 22.09], [4.06, 0.74, 23.25], [1.36, 0.83, 23.27], [5.58, 3.19, 23.28], [2.81, 3.19, 23.2], [1.54, 2.45, 24.41], [3.02, 1.7, 25.58], [7.25, 4.08, 25.61], [4.95, 1.18, 37.89], [0.27, 0.07, 36.58], [4.72, 4.24, 35.71], [7.42, 4.2, 35.29], [3.07, 0.08, 34.14], [5.61, 3.15, 33.14], [4.24, 0.76, 32.8], [0.28, 0.07, 31.72], [4.66, 4.17, 30.66], [7.43, 4.19, 30.36], [5.93, 4.78, 29.23], [5.55, 3.15, 28.15], [4.28, 0.75, 27.81], [3.2, 4.77, 26.84], [4.5, 4.12, 25.62], [3.57, 3.58, 37.89], [4.42, 2.47, 36.58], [6.1, 1.84, 35.71], [3.27, 1.8, 35.29], [1.68, 2.48, 34.14], [1.46, 0.75, 33.14], [2.85, 3.16, 32.8], [4.43, 2.47, 31.72], [5.99, 1.79, 30.67], [3.2, 1.76, 30.27], [1.56, 2.57, 29.28], [1.52, 0.74, 28.23], [2.8, 3.15, 27.93], [4.33, 2.62, 26.78], [5.81, 1.68, 25.8]], "relaxed_positions_A": [[3.14, 0.11, 6.91], [1.68, 2.53, 7.19], [6.71, 3.96, 8.29], [5.57, 0.1, 7.99], [3.32, 0.69, 9.45], [2.09, 2.95, 9.75], [4.89, 3.02, 8.67], [3.94, 2.36, 10.31], [5.55, 1.65, 10.98], [2.77, 1.69, 11.83], [4.18, 4.07, 11.38], [6.86, 4.08, 11.75], [2.74, 0.0, 12.84], [4.01, 0.8, 13.97], [1.26, 0.81, 13.98], [5.41, 3.21, 14.0], [2.63, 3.2, 14.01], [6.89, 2.4, 15.14], [2.63, 1.6, 16.28], [5.41, 1.59, 16.28], [6.8, 3.98, 16.31], [4.01, 4.0, 16.31], [5.5, 0.0, 17.45], [1.25, 0.8, 18.59], [4.03, 0.81, 18.59], [2.65, 3.21, 18.62], [5.4, 3.2, 18.62], [4.12, 2.4, 19.76], [5.38, 1.6, 20.89], [2.66, 1.57, 20.9], [4.07, 3.99, 20.91], [6.8, 3.98, 20.94], [5.53, 4.78, 22.08], [4.04, 0.74, 23.24], [1.33, 0.82, 23.24], [5.53, 3.18, 23.24], [2.78, 3.2, 23.17], [1.53, 2.44, 24.38], [3.03, 1.69, 25.57], [7.25, 4.05, 25.59], [4.97, 1.18, 37.86], [0.28, 0.07, 36.55], [4.73, 4.24, 35.68], [7.44, 4.2, 35.26], [3.08, 0.08, 34.11], [5.62, 3.15, 33.11], [4.25, 0.76, 32.77], [0.29, 0.07, 31.69], [4.67, 4.16, 30.63], [7.44, 4.19, 30.34], [5.93, 4.78, 29.2], [5.56, 3.14, 28.11], [4.3, 0.74, 27.77], [3.22, 4.79, 26.81], [4.53, 4.14, 25.61], [3.58, 3.58, 37.86], [4.43, 2.47, 36.55], [6.11, 1.84, 35.68], [3.28, 1.8, 35.26], [1.7, 2.48, 34.11], [1.47, 0.75, 33.11], [2.86, 3.16, 32.77], [4.44, 2.47, 31.69], [6.0, 1.79, 30.65], [3.22, 1.75, 30.25], [1.57, 2.59, 29.24], [1.53, 0.75, 28.22], [2.82, 3.16, 27.91], [4.33, 2.61, 26.76], [5.82, 1.68, 25.76]], "largest_force_eV_per_A": 0.047}, "notes_on_the_results": {"warnings": ["The slab of PtF₄ carries a field, by which its levels are put 0.19 eV higher at the interface than in its middle. The values are less sure for that.", "Alone, the slab of PtF₄ has states deep in its gap, as a face that isn't fully reconstructed does. Its bare levels, the dipole and the work may therefore be far from a real surface's, and so may the line-up where the crystals hardly bond.", "Alone, the slab of PtF₄ has rearranged, moving an atom of F by 2.2 Å. Its bare levels are that slab's, and the work is measured against it."]}, "run_times": ["structure search with the learned potential PET-MAD and D3 (70 atoms): 225 s on 16 vCPUs (AMD EPYC).", "r²SCAN+rVV10 potentials and edges of a bulk crystal in our DFT code (10 atoms): 12 s on 16 vCPUs (AMD EPYC).", "HSE06 band edges of a bulk crystal in our DFT code (10 atoms): 19 s on 16 vCPUs (AMD EPYC).", "r²SCAN+rVV10 relaxation of a slab in our DFT code, 3 runs (30 to 70 atoms): 59 to 130 s each on 16 vCPUs (AMD EPYC, Intel Xeon).", "r²SCAN+rVV10 single point of a slab in our DFT code, 3 runs (30 to 70 atoms): 45 to 128 s each on 16 vCPUs (AMD EPYC)."]}